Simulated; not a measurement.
{"material": "amorphous Si₄₃Al₂₃Sc₂₃Y₁₁ oxynitride with 26% N", "family": "silicate, aluminate and oxynitride glasses", "design": {"Al": 23, "Mg": 0, "Sr": 0, "La": 0, "Y": 11, "Sc": 23, "Ta": 0, "Ti": 0, "nitrogen": 26}, "nominal_atomic_percent": {"Si": 17.08, "Al": 9.13, "Sc": 9.13, "Y": 4.37, "O": 44.61, "N": 15.67}, "method": "One small cell of this glass, which a learned potential quenched from the melt. r²SCAN in the DFT code relaxed the atoms without spin, in a cell whose volume the potential had set, and HSE06 was run on the result. A gap lies between a cell's highest filled and lowest empty levels at Γ, so tail and defect states count. The formation energy is from the elements' crystals and O₂ and N₂ molecules, with no correction. The quench is many orders of magnitude faster than any real melt's, and the glass has no hydrogen or pores, so a deposited film may be denser or lighter. This composition may crystallise, unmix or lose nitrogen when it is really melted.", "check_against_measurements": "None of these values has been checked against measurements.", "atoms_in_the_cell": {"Al": 7, "N": 12, "O": 35, "Sc": 7, "Si": 13, "Y": 4}, "shows_crystalline_order": false, "formation_energy_ev_per_atom": -2.746, "r2scan_gap_ev": 3.492, "hse06_gap_ev": 4.602, "relaxation": {"converged": true, "steps": 10, "energy_change_ev": -0.126, "largest_force_left_ev_per_angstrom": 0.022}, "structure_from_the_learned_potential": {"cubic_cell_side_angstrom": 9.903, "positions_angstrom": {"Al": [[3.789, 7.802, 0.32], [5.893, 6.271, 2.463], [5.883, 6.033, 5.554], [2.477, 1.348, 6.378], [3.802, 6.133, 7.358], [9.888, 8.574, 4.121], [8.894, 1.999, 4.52]], "N": [[4.765, 2.721, 4.713], [0.01, 7.913, 2.155], [1.627, 2.418, 9.044], [1.627, 2.241, 2.518], [7.668, 9.463, 1.274], [1.011, 0.047, 0.212], [5.556, 4.384, 2.557], [8.808, 1.134, 8.798], [2.877, 0.657, 4.655], [0.059, 0.501, 4.144], [8.413, 8.104, 8.689], [7.663, 9.829, 6.479]], "O": [[4.516, 7.271, 8.678], [1.628, 7.783, 4.639], [5.265, 9.811, 3.732], [6.16, 4.561, 9.872], [6.358, 9.874, 9.068], [6.756, 2.443, 7.698], [3.863, 5.991, 5.444], [7.172, 7.23, 6.403], [4.761, 7.314, 1.65], [8.112, 8.311, 3.804], [7.267, 2.266, 3.821], [4.737, 8.638, 6.117], [9.716, 3.46, 3.992], [3.464, 4.332, 7.853], [9.678, 7.938, 6.135], [5.541, 5.379, 7.187], [4.036, 1.404, 7.296], [2.302, 7.182, 7.24], [7.496, 6.706, 1.7], [3.762, 3.417, 0.424], [6.23, 2.26, 0.816], [3.972, 9.61, 0.135], [1.281, 0.442, 7.315], [9.289, 3.692, 1.286], [1.564, 4.999, 9.282], [4.226, 1.534, 2.274], [0.902, 5.506, 5.816], [6.667, 4.581, 4.997], [5.719, 7.072, 4.085], [8.916, 2.354, 6.307], [2.093, 7.469, 0.677], [1.338, 4.905, 2.508], [1.925, 2.982, 6.003], [8.612, 4.796, 8.678], [2.145, 9.519, 2.461]], "Sc": [[6.535, 8.867, 4.988], [2.614, 1.341, 0.891], [4.734, 9.52, 7.965], [3.718, 8.178, 4.497], [5.688, 0.346, 1.284], [5.073, 3.197, 6.851], [7.865, 3.192, 9.71]], "Si": [[5.333, 3.637, 1.036], [1.224, 8.733, 1.291], [0.726, 0.96, 8.761], [6.147, 3.463, 3.943], [8.303, 8.314, 7.013], [8.222, 8.139, 2.146], [1.207, 7.071, 6.086], [7.936, 9.552, 9.488], [1.567, 0.853, 3.518], [7.96, 1.409, 7.258], [4.31, 1.277, 3.904], [2.616, 3.786, 9.156], [0.467, 3.481, 2.517]], "Y": [[0.35, 3.977, 7.271], [2.465, 4.379, 4.472], [6.842, 6.27, 8.717], [0.251, 5.873, 0.816]]}}, "structure_relaxed_by_dft": {"cubic_cell_side_angstrom": 9.903, "positions_angstrom": {"Al": [[3.793, 7.795, 0.308], [5.918, 6.263, 2.47], [5.85, 6.029, 5.565], [2.467, 1.357, 6.379], [3.785, 6.123, 7.368], [9.879, 8.58, 4.117], [8.883, 1.984, 4.511]], "N": [[4.738, 2.709, 4.718], [0.019, 7.925, 2.156], [1.647, 2.426, 9.049], [1.652, 2.252, 2.563], [7.657, 9.431, 1.25], [1.043, 0.083, 0.233], [5.581, 4.381, 2.579], [8.813, 1.139, 8.786], [2.884, 0.633, 4.666], [0.057, 0.501, 4.147], [8.405, 8.117, 8.674], [7.674, 9.831, 6.46]], "O": [[4.496, 7.299, 8.652], [1.641, 7.79, 4.636], [5.239, 9.782, 3.738], [6.168, 4.57, 9.9], [6.353, 0.001, 9.063], [6.764, 2.437, 7.673], [3.87, 5.927, 5.47], [7.169, 7.235, 6.41], [4.809, 7.248, 1.573], [8.096, 8.33, 3.789], [7.242, 2.244, 3.85], [4.727, 8.653, 6.127], [9.68, 3.442, 3.958], [3.48, 4.319, 7.86], [9.674, 7.918, 6.114], [5.542, 5.399, 7.216], [4.039, 1.415, 7.276], [2.279, 7.167, 7.238], [7.538, 6.679, 1.727], [3.745, 3.46, 0.459], [6.218, 2.28, 0.809], [3.988, 9.607, 0.145], [1.264, 0.468, 7.32], [9.303, 3.659, 1.253], [1.561, 5.015, 9.258], [4.253, 1.527, 2.277], [0.907, 5.5, 5.786], [6.609, 4.53, 5.071], [5.716, 7.065, 4.089], [8.933, 2.349, 6.301], [2.096, 7.489, 0.678], [1.311, 4.892, 2.491], [1.913, 2.981, 5.993], [8.609, 4.782, 8.695], [2.164, 9.514, 2.474]], "Sc": [[6.527, 8.873, 4.987], [2.627, 1.382, 0.901], [4.714, 9.542, 7.992], [3.698, 8.296, 4.519], [5.694, 0.347, 1.243], [5.101, 3.21, 6.84], [7.862, 3.199, 9.715]], "Si": [[5.325, 3.646, 1.053], [1.238, 8.747, 1.302], [0.732, 0.974, 8.775], [6.132, 3.447, 3.964], [8.304, 8.319, 7.002], [8.232, 8.132, 2.138], [1.214, 7.065, 6.065], [7.933, 9.559, 9.479], [1.568, 0.846, 3.53], [7.976, 1.408, 7.247], [4.303, 1.272, 3.903], [2.618, 3.797, 9.157], [0.459, 3.465, 2.502]], "Y": [[0.347, 3.98, 7.237], [2.486, 4.353, 4.457], [6.841, 6.27, 8.731], [0.253, 5.858, 0.817]]}}, "run_times": ["a learned potential's quench at 7 K/ps in LAMMPS, 4 melts to a run, 4 runs (398 to 403 atoms): 3,442 to 3,488 s each on 4 vCPUs (Intel Xeon).", "a learned potential's quench of 6 small cells in LAMMPS (78 atoms): 319 s on 4 vCPUs (AMD EPYC).", "r²SCAN relaxation, 6 runs (78 to 83 atoms): 35 to 73 s each on 16 vCPUs (AMD EPYC).", "r²SCAN single point, 6 runs (78 to 83 atoms): 5 to 12 s each on 16 vCPUs (AMD EPYC, Intel Xeon).", "HSE06 single point, 6 runs (78 to 83 atoms): 18 to 28 s each on 16 vCPUs (AMD EPYC, Intel Xeon)."]}